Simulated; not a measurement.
{"series": "On fluorinated rutile SnO₂(110), with 9.3 F per nm², one Sn atom takes one NMe₃ after another", "what_changes": "their number", "about": "These values are gathered from the members' own records, and the series may have further members that aren't given here. A pair of members is compared in the methods that have both. The methods disagree on it if two put it in opposite orders, each by more than any stated margin, and it's otherwise too close to tell if one is within that margin. Signs are counted likewise. A percentage is null where the mean size is within the margin. Agreement between methods doesn't show that they're right.", "quantities": [{"quantity": "the energy of the whole removal from this site, in eV", "methods_and_checks": ["A model of a step in thermal atomic layer etching. Materials and reagents are varied systematically, so this pair needn't be a known or workable etch. Each value is the energy of its equation's right side less the left, so a large positive one is a very unfavourable step. What isn't in square brackets is a gas. Each gas is the one written molecule, though some would condense or form dimers, as those of Al and Ga do strongly. Plane-wave PAW DFT, with no zero-point terms. Learned potentials proposed the structures, r²SCAN+rVV10 converged them, and any other method is a single point on those. RPBE has no dispersion term, so can put a state that dispersion binds, as it does a large adsorbed molecule, far too high. This sort of step hasn't been checked against measurements on surfaces. With two or more ligands on the atom, one search alone can miss a far lower form. "], "members": [{"member": "1", "note": "[surface] + NMe₃ → [vacancy] + SnF₄(NMe₃). Its own record lists a doubt.", "r²SCAN+rVV10": 4.31, "HSE06-D3(BJ)": 4.28, "rev-vdW-DF2": 3.26, "RPBE": 1.77, "ωB97M-V": 4.43}, {"member": "2", "note": "[surface] + 2 NMe₃ → [vacancy] + SnF₄(NMe₃)₂. Its own record lists a doubt.", "r²SCAN+rVV10": 2.89, "HSE06-D3(BJ)": 3.06, "rev-vdW-DF2": 2.05, "RPBE": 1.17, "ωB97M-V": 3.05}], "agreement": {"margin": 0.03, "all methods but RPBE": {"on_each_member's_sign": {"agree": 2, "disagree": 0}, "on_each_pair's_order": {"agree": 1, "disagree": 0}}, "all methods": {"on_each_member's_sign": {"agree": 2, "disagree": 0}, "on_each_pair's_order": {"agree": 1, "disagree": 0}}, "HSE06-D3(BJ) against r²SCAN+rVV10": {"on_each_member's_sign": {"agree": 2, "disagree": 0}, "on_each_pair's_order": {"agree": 1, "disagree": 0}, "mean_difference": 0.07, "mean_absolute_difference_as_percent_of_the_mean_size": 2.8, "mean_absolute_difference_in_changes_between_members_as_percent_of_their_mean_size": 14.1}, "rev-vdW-DF2 against r²SCAN+rVV10": {"on_each_member's_sign": {"agree": 2, "disagree": 0}, "on_each_pair's_order": {"agree": 1, "disagree": 0}, "mean_difference": -0.945, "mean_absolute_difference_as_percent_of_the_mean_size": 26.3, "mean_absolute_difference_in_changes_between_members_as_percent_of_their_mean_size": 14.8}, "ωB97M-V against r²SCAN+rVV10": {"on_each_member's_sign": {"agree": 2, "disagree": 0}, "on_each_pair's_order": {"agree": 1, "disagree": 0}, "mean_difference": 0.14, "mean_absolute_difference_as_percent_of_the_mean_size": 3.9, "mean_absolute_difference_in_changes_between_members_as_percent_of_their_mean_size": 2.8}, "RPBE against r²SCAN+rVV10": {"on_each_member's_sign": {"agree": 2, "disagree": 0}, "on_each_pair's_order": {"agree": 1, "disagree": 0}, "mean_difference": -2.13, "mean_absolute_difference_as_percent_of_the_mean_size": 59.2, "mean_absolute_difference_in_changes_between_members_as_percent_of_their_mean_size": 57.7}}}]}